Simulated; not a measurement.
{"formula": "MnAt2", "space_group": "P-3m1", "property": "band gap", "method": {"name": "HSE06, without phonons or spin–orbit coupling, but for the values that name the coupling", "program": "dft", "known_error": "In our tests on 44 magnetic insulators of 3d metals, HSE06 missed the measured gap, mostly an edge of absorption, by 0.7 eV on average, and was usually too wide."}, "notes": ["Whether the gap is direct is judged in the zone of the magnetic cell, which is 4 times as large as the crystal's primitive cell and folds its bands.", "Excitations within a partly filled d shell can absorb light far below this gap.", "That is with the moments along c, and is only an estimate, since a magnet's band edges may be other states in the two methods.", "The remaining notes are on the crystal's structure and ground state.", "Nearly all the compounds of At from which the hull is built are copies of like elements' compounds, so a missing competing phase is likelier than usual.", "Spin–orbit coupling, left out unless a result names it, is strong in At. In our r²SCAN tests it raised four astatides' formation energies by 0.2 eV per At atom, lowered KAtF₄'s by as much, and narrowed the astatides' gaps by up to 0.9 eV.", "r²SCAN+rVV10 can choose the wrong magnetic order, or give one to a crystal that really has none."], "values": {"band_gap_eV": 2.94, "gap_type": "indirect", "least_direct_gap_eV": 3.17, "band_gap_with_spin_orbit_eV": 2.4}, "structure": {"cell": {"a": 4.228, "c": 7.009}, "sites": [["Mn", "1a", 0, 0, 0], ["At", "2d", "1/3", "2/3", 0.2465]], "relaxed_in": "r²SCAN+rVV10", "starting_structure": "a guess, made by putting other elements into another crystal's structure, with its cell estimated from like compounds, by learned potentials and a fit to DFT's volumes"}, "ground_state": {"method": "r²SCAN+rVV10", "program": "dft", "energy_above_hull_meV_per_atom": 0, "band_gap_eV": 2.18, "band_gap_with_spin_orbit_eV": 1.64, "magnetic_order": "antiferromagnetic"}, "notes_on_the_results": {"notes": ["The gap with spin–orbit coupling is HSE06's, less the 0.54 eV that the coupling takes from the gap in r²SCAN+rVV10 on this structure."]}, "run_times": {"this_property": ["HSE06 single point with band energies (12 atoms, 3×3×3 k-mesh, bands at 14 k-points, spin-polarised): 3.1 min on 16 vCPUs (AMD EPYC)."]}}